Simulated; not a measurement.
{"property": "ideal shear strength", "host": "RuSi", "host_structure": "B2", "load": "shear on (0 0 1) along [1 0 0]", "series": ["Ideal strengths of B2 RuSi", "The ideal strength of B2 crystals in shear on (0 0 1) along [1 0 0]"], "definition": "The crystal's (0 0 1) planes, whose normal is z, are sheared evenly towards [1 0 0], which is x, with its atoms and the other five stresses relaxed. The ideal strength is the first peak of the true stress against the engineering strain, along a path that keeps the cell's periodicity and the symmetry that the load leaves. It is an upper bound for a crystal with no defects, and real ones usually fail far below it.", "method": "r²SCAN, PBEsol and RPBE each relaxed the crystal and followed its own path, in VASP 6.6.1 (a patched build), in a cell of 2 atoms with 6,750 k-points and Methfessel–Paxton smearing of 0.2 eV. All values are from plane waves to 600 eV and the PAW datasets Ru_sv_GW and Si. Stresses were corrected for the basis's Pulay stress. An optimiser of ours relaxed whatever the load's symmetry leaves free, until what was left should change the stress by about 1% or 0.02 GPa, though a point, even the peak, can be some 6% high where the crystal is about to give way. The highest point was then nudged, within that symmetry, and relaxed again more tightly. A fall of under 2% or 0.12 GPa isn't counted as a peak. The peak is the highest calculated point, so its strain can be off by half a step, and its stress can be about 2% low. The runs had no spin, and at the highest stress a start from parallel moments found no lower state. r²SCAN's path was tested near its highest stress, and further back if it was unstable there. The test took the phonons by finite displacements (Phonopy), at the 16 wavevectors of a supercell of 32 atoms with 160 k-points, and long waves in every direction from the elastic constants under that stress. It misses instabilities at other wavevectors, and any that has healed by that strain. Wavevectors are in the conventional cell's reciprocal vectors. A long wave's stiffness isn't given where a phonon at Γ is imaginary. There is no spin–orbit coupling, zero-point motion or temperature.", "known_errors": "On the cases calculated so far, the main method missed its check against published measurements, most of them taken from abstracts or at second hand: a crystal's lowest limit in shear differed from the stress at an indenter's first pop-in by 38% (1.9 GPa) at the median of 22 crystals, and was the higher in 12, and the order was right in 83% of the pairs whose measurements differ by over 30%. In a sample of cases, a finer k-mesh with less smearing moved most peaks by under 1%, but several metals' by up to 7%. Where a curve pauses, the mesh can also decide whether that pause counts as the first peak, and so change the value severalfold. Single points in a second code, our DFT code, on the same structures gave most peak stresses within 2%, and all over 1 GPa within 6%. A metal's first slope is less certain than its peak. ", "peak_stress_GPa": {"r2SCAN": 25.0, "PBEsol": 26.0, "RPBE": 22.0}, "agreement": "The methods span 4 GPa, or 16% of their mean size.", "strain_at_the_peak_percent": {"r2SCAN": 31.5, "PBEsol": 31.5, "RPBE": 31.5}, "how_the_path_ends": {"r2SCAN, PBEsol and RPBE": "The stress passes through a smooth peak."}, "earlier_instability": "In r²SCAN the path becomes unstable at about 10.8% strain and 10.8 GPa, which is 43% of its highest stress, by a soft phonon at Γ. Beyond that the crystal would leave this path. It may fail there, or turn into a less symmetric form that carries more, which wasn't followed.", "peak_stress_over_modulus_under_this_load_r2SCAN": 0.333, "unstrained_crystal": {"space_group": "Pm-3m (221)", "conventional_cell_to_which_the_indices_refer": {"r2SCAN": {"a_ang": 2.913}, "PBEsol": {"a_ang": 2.911}, "RPBE": {"a_ang": 2.948}}, "modulus_under_this_load_from_the_elastic_constants_r2SCAN_GPa": 75, "the_same_from_a_parabola_through_the_path's_first_three_points_r2SCAN_GPa": 70, "structure_r2SCAN": {"cell_ang": [[2.913, 0.0, 0.0], [0.0, 2.913, 0.0], [0.0, 0.0, 2.913]], "atoms_ang": ["Ru 0.000 0.000 0.000", "Si 1.457 1.457 1.457"]}}, "path_r2SCAN": {"columns": ["strain_percent", "stress_GPa", "energy_meV_per_atom", "volume_change_percent", "strain_along_z_percent", "the_Ru–Si_bond_that_stretches_most_ang"], "rows": ["0.0 | 0.0 | 0.0 | 0.0 | 0.0 | 2.523", "1.4 | 1.06 | 0.6 | 0.0 | 0.0 | 2.535", "3.5 | 2.95 | 3.7 | 0.1 | 0.0 | 2.554", "7.0 | 6.6 | 16.5 | 0.4 | 0.1 | 2.587", "10.5 | 10.4 | 39.5 | 1.0 | 0.3 | 2.622", "14.0 | 14.3 | 72.9 | 1.7 | 0.6 | 2.66", "17.5 | 18.0 | 116.8 | 2.6 | 1.0 | 2.7", "21.0 | 21.0 | 170.1 | 3.7 | 1.6 | 2.741", "24.5 | 23.2 | 230.4 | 5.0 | 2.3 | 2.785", "28.0 | 24.7 | 296.8 | 6.4 | 3.6 | 2.829", "31.5 | 25.0 | 367.5 | 8.0 | 5.7 | 2.875", "35.0 | 24.4 | 438.2 | 9.7 | 8.3 | 2.922"]}, "tests_of_stability_r2SCAN": {"columns": ["strain_percent", "lowest_phonon", "stiffness_of_the_softest_long_wave_GPa"], "rows": ["10.5 | 1.17 THz at Γ | 68.2", "14.0 | 3.56i THz at Γ | –", "17.5 | 5.05i THz at Γ | –", "28.0 | 7.38i THz at Γ | –"]}, "path_PBEsol_strain_percent_and_stress_GPa": "0.0 0.0; 1.4 1.1; 3.5 3.0; 7.0 6.69; 10.5 10.6; 14.0 14.5; 17.5 18.2; 21.0 21.3; 24.5 23.8; 28.0 25.5; 31.5 26.0; 35.0 25.1", "path_RPBE_strain_percent_and_stress_GPa": "0.0 0.0; 1.4 0.92; 3.5 2.48; 7.0 5.51; 10.5 8.81; 14.0 12.2; 17.5 15.4; 21.0 18.0; 24.5 20.1; 28.0 21.6; 31.5 22.0; 35.0 21.4", "at_the_highest_stress_r2SCAN": {"space_group": "P2/m (10)", "stresses_xx_yy_zz_yz_xz_xy_GPa_tension_positive": [-0.03, -0.02, -0.02, 0.0, 25.0, 0.0], "bonds_in_the_cell_with_their_lengths_unstrained_and_here_ang": ["4 Ru–Si: 2.52 to 2.87", "1 Ru–Ru: 2.91 to 3.21", "1 Si–Si: 2.91 to 3.21", "1 Ru–Ru: 2.91 to 2.95", "1 Si–Si: 2.91 to 2.95", "1 Ru–Ru: 2.91 to 2.94", "1 Si–Si: 2.91 to 2.94", "4 Ru–Si: 2.52 to 2.36"], "structure": {"cell_ang": [[2.938, 0.0, 0.0], [0.0, 2.951, 0.0], [0.918, 0.0, 3.08]], "atoms_ang": ["Ru 0.000 0.000 0.000", "Si 1.928 1.475 1.540"]}}, "run_times": ["r²SCAN relaxation of the crystal, in VASP (2 atoms): 210 s on 16 vCPUs (AMD EPYC).", "r²SCAN relaxations along the path, in VASP, 2 runs (2 atoms): 983 to 1,259 s each on 16 vCPUs (Intel Xeon).", "r²SCAN single point at the peak, and a trial of moments, in VASP (2 atoms): 445 s on 16 vCPUs (AMD EPYC).", "r²SCAN phonons and stiffness of the unstrained crystal, in VASP (32 atoms): 1,200 s on 32 vCPUs (AMD EPYC).", "r²SCAN phonons and stiffness of the strained crystal, in VASP, 4 runs (32 atoms): 3,567 to 6,591 s each on 32 vCPUs (AMD EPYC, Intel Xeon).", "PBEsol relaxation of the crystal, in VASP (2 atoms): 18 s on 16 vCPUs (AMD EPYC).", "PBEsol relaxations along the path, in VASP (2 atoms): 826 s on 16 vCPUs (AMD EPYC).", "RPBE relaxation of the crystal, in VASP (2 atoms): 32 s on 16 vCPUs (AMD EPYC).", "RPBE relaxations along the path, in VASP (2 atoms): 933 s on 16 vCPUs (Intel Xeon)."]}